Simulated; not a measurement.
{"formula": "Ba2Sr3As4", "space_group": "P2_1/c", "property": "Bader charges", "method": {"name": "r²SCAN+rVV10, with Bader's analysis of the density", "program": "our DFT code", "known_error": "In our tests on over 100 crystals, our DFT code's and VASP's mean charges of an element differed by 0.01 e in the median, and by about 0.3 e at most, in perchlorates, where our DFT code's match a calculation with all the electrons."}, "notes": ["Sites are numbered by element in the order of the structure's list, and are given only where an element's atoms differ by 0.05 e or more.", "A Bader charge is not an oxidation state: in a salt it's usually smaller, and in an alloy it also counts how the atoms share the space.", "Our own script averages the atoms' charges, and gives any maximum of the density on a bond between two like atoms of a non-metal or metalloid to those atoms."], "caution": "The crystal's structure or ground state is in some doubt; see the notes after the results.", "values": {"mean_charges_e": {"Ba": 1.26, "Sr": 1.38, "As": -1.66}, "charges_of_unlike_sites_e": {"As1": -1.39, "As2": -1.94}, "mean_basin_volumes_Å3": {"Ba": 28.8, "Sr": 20.7, "As": 40.4}}, "structure": {"cell": {"a": 8.908, "b": 8.353, "c": 8.282, "beta": 114.1}, "sites": [["Ba", "4e", 0.306, 0.1786, 0.4526], ["Sr", "2a", 0, 0, 0], ["Sr", "4e", 0.2853, 0.6515, 0.2877], ["As", "4e", 0.003, 0.1085, 0.6097], ["As", "4e", 0.3956, 0.5352, 0.6784]], "relaxed_in": "r²SCAN+rVV10", "starting_structure": "a guess, made by putting other elements into another crystal's structure, and relaxing or resizing it with learned potentials"}, "ground_state": {"method": "r²SCAN+rVV10", "program": "our DFT code", "energy_above_hull_meV_per_atom": 0, "magnetic_order": "none"}, "notes_on_the_results": {"notes": ["The remaining notes are on the crystal's structure and ground state.", "At its size, the gap in r²SCAN+rVV10 is typically 20 to 40% too narrow, by our tests, and can be under half the real one."]}, "run_times": {"this_property": ["Our DFT code, r²SCAN+rVV10 single point with Bader charges (18 atoms, 72 k-points): 21 s on 16 vCPUs (AMD EPYC)."]}}